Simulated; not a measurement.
{"formula": "Pd5Pt6Al", "space_group": "Cmmm", "property": "orbital make-up of the electronic states", "method": {"name": "r²SCAN, with Löwdin's projections of the states", "program": "our DFT code", "known_error": "In our tests on 61 crystals, our DFT code and VASP agreed within 0.05 eV on a centre and 1 point on a share nine times in ten, but another choice of orbitals often changes a share by 10 to 60% of itself, and typically moves a centre by 0.1 eV, or by 0.3 for an early metal's d and 0.7 for a metal's p."}, "notes": ["Our DFT code projects the states on free atoms' orbitals, made orthogonal by Löwdin's method, and our own script averages over energy, so counts and shares are approximate.", "The values leave out spin–orbit coupling."], "caution": "The crystal's structure or ground state is in some doubt; see the notes after the results.", "values": {"filled_shells": null, "shares_at_the_fermi_level_percent": null}, "structure": {"cell": {"a": 3.883, "b": 11.769, "c": 7.836}, "sites": [["Pd", "2a", 0, 0, 0], ["Pd", "4i", 0, 0.3348, 0], ["Pd", "4j", 0, 0.3357, 0.5], ["Pt", "4l", 0, 0.5, 0.2591], ["Pt", "8n", 0, 0.165, 0.2531], ["Al", "2d", 0, 0, 0.5]], "relaxed_in": "r²SCAN", "starting_structure": "a guess, made by putting other elements into another crystal's structure, and relaxing or resizing it with learned potentials"}, "ground_state": {"method": "r²SCAN", "program": "our DFT code", "energy_above_hull_meV_per_atom": 8, "magnetic_order": "ferromagnetic", "kind_of_order_is_decided_in_this_method": false}, "notes_on_the_results": {"notes": ["A run for this analysis departs from the ground state's: a moment differs by 0.46 μB. So one of the two isn't converged, or they are in different states. For that reason its figures, which follow, don't count as the crystal's values. Filled states per atom, of the shells that this analysis covers, with their centre, and in brackets their mean energies around the 10% and the 90% mark: Pd 4d, 9.2 electrons at −2.86 eV (−5.36 to −0.64); Pt 5d, 9.0 electrons at −3.20 eV (−5.57 to −0.68); Al 3p, 2.1 electrons at −4.68 eV (−7.10 to −1.54). Energies are from the Fermi level, and states are counted down to −12 eV, or −17 for Al 3p. A shell may have gaps between its marks, and a little weight in a distant band can pull either one far out.", "A run for this analysis departs from the ground state's: a moment differs by 0.46 μB. So one of the two isn't converged, or they are in different states. For that reason its figures, which follow, don't count as the crystal's values. States at the Fermi level, per eV and per atom of each element: Pd 4d 1.232, Pt 5d 1.211 and Al 3p 0.146. So the states there are 42% Pd 4d, 50% Pt 5d, 1% Al 3p and 7% in other orbitals. All the states, of both spins, per eV and atom: 1.211 at the Fermi level. Below it they average 1.370 over 0.3 eV and 1.388 over 1.5 eV, and above it 0.959 and 0.459. Within 1.5 eV of the Fermi level, and averaged over about 0.1 eV, that density is highest (1.56) at −1.25 eV. It is lowest (0.25) at the upper end of that range.", "The remaining notes are on the crystal's structure and ground state.", "The magnetic order is undecided, since the lowest states are too close to rank with confidence. DFT often gives a metal weak moments that the real one lacks, so this one's may not be real.", "The moments vanish in a run with spin–orbit coupling, so the magnetic order that is given may exist only without it."]}, "run_times": {"this_property": ["Our DFT code, r²SCAN single point with density of states, 4 runs (12 atoms, 2,916-point k-mesh for the density of states, spin-polarised): from 2.1 min (500 k-points) to 4.3 min (1,575 k-points) on 16 vCPUs (AMD EPYC), summing to 13 min."]}}